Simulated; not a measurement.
{"material": "P6/mmm ZrB₂(10-11) on I4/mmm Bi₂O₂Se(101)", "family": "metals on semiconductors and insulators", "design": {"substrate": "Bi2O2Se", "film": "ZrB2", "fit": 1}, "method": "One abrupt interface between two stoichiometric slabs in vacuum, at 0 K, with the film strained to the substrate. Indices are on the axes of each space group's standard setting. Each crystal was relaxed beforehand in r²SCAN+rVV10 in VASP. The learned potential PET-MAD ranked its faces and endings, and with D3 chose the arrangement, and but for magnetic metals and some other magnets set the film's thinning and inner displacements and each slab's far face, which DFT holds as they are. r²SCAN+rVV10 in our DFT code (PAW, 480 eV, dipole correction) relaxed up to 6 Å on each side of the interface, and the same atoms of each slab alone, for up to three pairs of endings. The values are those of the pair with the highest work of separation less the cost of its two cuts, which is the potential's less what the bare slabs gain in DFT. Band edges are those of the unstrained bulk crystals in HSE06, plus any spin–orbit shift, lined up by the atoms' potentials in each slab's middle, and followed to the interface along any field there. The spin–orbit shifts of Bi₂O₂Se are HSE06's own, on that build. They're how far the whole zone's edges move, against the mean potential, when the coupling is turned on.", "check_against_measurements": {"summary": "The barriers were compared with published measurements on 249 pairs, whatever face was measured and with a pair's two barriers related by its measured gap, and were 0.45 eV off for electrons and 0.53 for holes (root mean square), with the largest misses on wide gaps. Their differences between two substrates under one metal beat predicting none, though for electrons only narrowly without the gaps of over 5 eV, but those between two metals on one substrate didn't: they were 0.44 eV off against 0.38, though 70% of those measured at 0.2 eV or more had the right sign. The works were compared with those of 62 pairs, mostly from liquid drops on ceramics or glass and then raised by 28% (the median by which the solid metals' calculated surface energies exceed their liquids' measured surface tensions), and were 0.76 J/m² too high on average, most of all on nitrides, SiC and diamond, and their differences were worse than predicting none (1.04 against 0.54 J/m²). The dipole is unchecked. Where two metals' barriers were calculated to differ by 0.65 eV or more, the measured difference was typically a third of that, so a ranking of metals is the calculation's, and may not hold in real contacts. The 25 electron barriers that were calculated at 0.6 eV or less, with 1.5 eV or more for holes, were 0.5 eV too low on average. About a fifth of the library was added after this comparison: most of its magnets, ordered alloys and semimetals, every crystal of over 24 atoms, and those with Pr, Nd or a noble gas. Eleven electron barriers with those metals, seven of them Cr's, were then 0.77 eV off, or 0.43 without Cr on BN, which was 2.2 eV too low. Three more were stopped unfinished.", "properties": {"electron barrier": {"bar": "missed, with an error in a change of substrate of 0.63 eV, against a bar of 0.40 and 1.31 for predicting no change", "least_change_taken_as_resolved": "0.65 eV"}, "hole barrier": {"bar": "missed, with an error in a change of substrate of 0.80 eV, against a bar of 0.40 and 1.71 for predicting no change", "least_change_taken_as_resolved": "0.8 eV"}}, "failed": {"a barrier's change between two metals on one substrate": "an error of 0.44 eV, against a bar of 0.40 and 0.38 for predicting no change", "work of separation": "an error in a change of 1.04 J/m², against a bar of 0.45 and 0.54 for predicting no change"}}, "known_limit": "Against measurements of liquid metals on crystals with a gap, this method's works of separation did worse than predicting no change. They are those of ideal, clean faces, and can be many times the measured ones, above all on diamond, SiC and nitrides. Our DFT code often warns that a k-mesh, which is shifted off Γ, lacks the crystal's symmetry. For 107 bulk crystals with that warning, the HSE06 gaps were within 0.1 eV of VASP's. Its effect on the slabs is untested.", "warnings": ["Nothing tests how far the two crystals would react in time, or whether this interface could be grown. Other faces, endings or oxygen contents can give very different values."], "caution": "Some of these results are doubtful; see the notes after them.", "substrate": {"formula": "Bi2O2Se", "space_group": "I4/mmm", "lattice_lengths_A": [3.884, 3.884, 12.224], "face": "(101)", "cells_in_the_ending": 1, "outer_planes_before_relaxing": "Bi, O at 0.4 Å, Se at 1.3 Å, O at 2.2 Å", "on_the_relaxed_bare_face": "each element's outermost atom lies at a depth of 0.0 Å for Bi, 0.2 Å for O and 1.1 Å for Se", "hse06_gap_eV": 0.86, "r2scan_rvv10_gap_without_spin_orbit_coupling_eV": 0.85, "spin_orbit_coupling_included": true, "bare_ionisation_energy_eV": 4.82, "bare_electron_affinity_eV": 3.97}, "film": {"formula": "ZrB2", "space_group": "P6/mmm", "lattice_lengths_A": [3.165, 3.165, 3.547], "face": "(10-11)", "cells_in_the_ending": 1, "outer_planes_before_relaxing": "B, Zr at 0.4 Å, B at 0.7 Å, B at 2.2 Å", "on_the_relaxed_bare_face": "each element's outermost atom lies at a depth of 0.0 Å for B and 0.2 Å for Zr", "note": "The lattice lengths are the unstrained crystal's, and the bare levels the strained film's.", "bare_work_function_eV": 4.22}, "fit": "7 cells of ZrB₂(10-11) on 4 of Bi₂O₂Se(101), with [1-10-1] along [1-1-1], in 99.6 Å² and 246 atoms; the film is strained by +4.2% and −3.7% in the plane and +0.2% along its normal", "values": {"electron_barrier_eV": null, "hole_barrier_eV": null, "work_of_separation_J_per_m2": 1.34, "shortest_distance_across_A": 2.04, "interface_dipole_eV": null}, "standard_errors": {"electron_barrier_eV": null, "hole_barrier_eV": null, "interface_dipole_eV": null}, "definitions": {"electron_barrier_eV": "The substrate's conduction edge less the Fermi level.", "hole_barrier_eV": "The Fermi level less the substrate's valence edge.", "work_of_separation_J_per_m2": "The energy to part the interface into two relaxed slabs, with the film still strained.", "shortest_distance_across_A": "The shortest distance between an atom of the substrate and one of the film.", "interface_dipole_eV": "How far joining raises the film's levels against the substrate's, from where a common vacuum level puts them.", "standard_errors": "Rough allowances for tied endings, a field in a slab, charge in r²SCAN's bands or a semimetal's gap on the k-mesh. They aren't statistical, and leave out the method's own error."}, "search": ["the learned potential PET-MAD, with D3's dispersion, relaxed 32 placings, and has a work of separation of 1.68 J/m² for this one", "Bi₂O₂Se ends, before relaxing and in one cell of its face, in Bi, O at 0.4 Å, Se at 1.3 Å, O at 2.2 Å", "ZrB₂ ends, before relaxing and in one cell of its face, in B, Zr at 0.4 Å, B at 0.7 Å, B at 2.2 Å"], "other_endings": [], "bonding": "shortest distance across 2.04 Å (Zr–O, the film's atom first); contacts within 1.17 times their covalent radii and 0.7 Å of both atoms' shortest: Zr–O 2.0 per nm² at 2.04–2.17 Å, B–Se 1.0 per nm² at 2.04 Å, B–Bi 3.0 per nm² at 2.46–2.64 Å, Zr–Se 4.0 per nm² at 2.67–3.05 Å, Zr–Bi 2.0 per nm² at 3.17–3.33 Å", "structure": {"cell_A": [[1.942, 6.413, 0.0], [-13.596, 6.413, 0.0], [0.0, 0.0, 48.0]], "symbols": "Bi O Se O Bi Bi O Se O Bi Bi O Se O Bi Bi O Se O Bi Bi O Se O Bi Bi O Se O Bi Bi O Se O Bi Bi O Se O Bi Bi O Se O Bi Bi O Se O Bi Bi O Se O Bi Bi O Se O Bi Bi O Se O Bi Bi O Se O Bi Bi O Se O Bi Bi O Se O Bi Bi O Se O Bi Bi O Se O Bi Bi O Se O Bi Bi O Se O Bi Bi O Se O Bi Bi O Se O Bi Bi O Se O Bi Bi O Se O Bi B Zr B B Zr B B Zr B B Zr B B Zr B B Zr B B Zr B B Zr B B Zr B B Zr B B Zr B B Zr B B Zr B B Zr B B Zr B B Zr B B Zr B B Zr B B Zr B B Zr B B Zr B B Zr B B Zr B B Zr B B Zr B B Zr B B Zr B B Zr B B Zr B B Zr B B Zr B B Zr B B Zr B B Zr B B Zr B B Zr B B Zr B B Zr B B Zr B B Zr B B Zr B B Zr B", "substrate_atoms": 120, "positions_from_the_learned_potential_A": [[-9.73, 7.77, 6.74], [-7.77, 9.01, 6.92], [-11.65, 5.84, 7.84], [-9.71, 8.64, 8.72], [-7.77, 9.84, 8.93], [-9.71, 6.87, 10.31], [-7.77, 8.17, 10.6], [-9.71, 11.12, 11.52], [-9.71, 7.62, 12.45], [-7.77, 8.82, 12.83], [-9.71, 5.83, 13.92], [-7.77, 7.03, 14.3], [-9.71, 9.94, 15.22], [-9.71, 6.44, 16.15], [-7.77, 7.64, 16.53], [-9.71, 4.65, 17.62], [-11.65, 5.85, 18.0], [-9.71, 8.77, 18.92], [-9.71, 5.27, 19.85], [-7.77, 6.47, 20.23], [-7.77, 9.89, 21.32], [-9.71, 11.09, 21.7], [-9.7, 7.69, 22.75], [-7.78, 10.57, 23.46], [-9.84, 11.83, 23.86], [-7.85, 8.89, 24.85], [-9.55, 10.15, 25.41], [-9.84, 7.6, 27.58], [-9.13, 4.4, 28.15], [-9.34, 11.64, 27.61], [-5.84, 7.77, 6.74], [-3.89, 9.01, 6.92], [-7.76, 5.84, 7.84], [-5.83, 8.64, 8.72], [-5.83, 3.43, 8.93], [-5.83, 6.87, 10.31], [-3.88, 8.17, 10.6], [-7.77, 4.71, 11.52], [-5.83, 7.62, 12.45], [-3.88, 8.82, 12.83], [-5.83, 5.83, 13.92], [-3.88, 7.03, 14.3], [-5.83, 9.94, 15.22], [-5.83, 6.44, 16.15], [-3.88, 7.64, 16.53], [-5.83, 4.65, 17.62], [-7.77, 5.85, 18.0], [-5.83, 8.77, 18.92], [-5.83, 5.27, 19.85], [-3.88, 6.47, 20.23], [-5.83, 3.48, 21.32], [-7.77, 4.68, 21.7], [-5.86, 7.6, 22.71], [-5.86, 4.2, 23.61], [-7.79, 5.32, 23.84], [-4.02, 9.15, 25.36], [-6.05, 10.05, 25.31], [-5.15, 7.6, 27.79], [-5.84, 4.35, 26.78], [-7.38, 5.79, 27.56], [-0.02, 1.36, 6.74], [-11.66, 9.01, 6.92], [0.01, 5.84, 7.84], [-0.0, 2.23, 8.72], [-11.66, 9.84, 8.93], [-0.0, 0.46, 10.31], [-11.65, 8.17, 10.6], [-0.0, 4.71, 11.52], [-0.0, 1.2, 12.45], [-11.65, 8.82, 12.83], [-11.65, 12.24, 13.92], [-11.65, 7.03, 14.3], [-0.0, 3.53, 15.22], [-0.0, 0.03, 16.15], [-11.65, 7.64, 16.53], [-11.65, 11.06, 17.62], [0.0, 5.85, 18.0], [-0.0, 2.35, 18.92], [-11.65, 11.68, 19.85], [-11.65, 6.47, 20.23], [-11.65, 9.89, 21.32], [0.0, 4.68, 21.7], [-0.02, 1.17, 22.55], [-11.63, 10.64, 23.51], [0.11, 5.41, 23.81], [-11.61, 9.01, 25.74], [0.09, 3.68, 25.33], [-13.4, 6.73, 26.25], [-11.92, 10.04, 27.8], [-0.14, 4.9, 27.48], [-1.96, 7.77, 6.74], [-1.94, 2.59, 6.92], [-3.88, 5.84, 7.84], [-3.89, 2.23, 8.72], [-1.94, 3.43, 8.93], [-1.94, 6.87, 10.31], [-1.94, 1.75, 10.6], [-3.88, 4.71, 11.52], [-1.94, 7.62, 12.45], [-1.94, 2.41, 12.83], [-1.94, 5.83, 13.92], [0.0, 7.03, 14.3], [-3.88, 3.53, 15.22], [-1.94, 6.44, 16.15], [-1.94, 1.23, 16.53], [-1.94, 4.65, 17.62], [-3.88, 5.85, 18.0], [-3.88, 2.35, 18.92], [-1.94, 5.27, 19.85], [0.0, 6.47, 20.23], [-1.94, 3.48, 21.32], [-3.88, 4.68, 21.7], [-2.0, 7.54, 22.65], [-1.92, 4.19, 23.59], [-3.81, 5.43, 23.82], [-1.83, 2.57, 25.21], [-3.85, 3.5, 25.38], [-1.47, 7.58, 28.2], [-1.87, 3.6, 27.16], [-3.75, 4.98, 27.14], [-5.55, 3.39, 41.26], [-7.96, 3.79, 41.02], [-5.71, 5.06, 40.78], [-4.68, 5.65, 39.23], [-5.75, 3.27, 38.85], [-6.27, 10.05, 38.53], [-7.23, 4.2, 37.06], [-4.97, 5.49, 36.7], [-6.07, 3.09, 36.35], [-5.06, 3.67, 34.9], [-7.54, 4.02, 34.55], [-5.27, 5.32, 34.18], [-5.68, 8.62, 32.73], [-5.36, 3.5, 32.44], [-7.84, 3.84, 32.04], [-6.82, 4.4, 30.58], [-5.95, 8.47, 30.17], [-5.61, 3.35, 30.06], [-9.71, 11.64, 41.26], [1.48, 5.62, 41.02], [-11.81, 6.89, 40.78], [-10.79, 7.48, 39.23], [-9.91, 11.52, 38.85], [1.22, 5.47, 38.53], [-11.4, 12.44, 37.06], [-11.08, 7.32, 36.7], [-10.23, 11.34, 36.35], [-11.16, 5.5, 34.9], [-11.7, 12.26, 34.54], [-11.38, 7.14, 34.18], [-11.79, 10.45, 32.69], [-9.53, 11.73, 32.4], [1.61, 5.67, 32.0], [-12.93, 6.25, 30.52], [-12.05, 10.23, 29.95], [-9.78, 11.56, 29.99], [-6.94, 6.14, 41.26], [-9.35, 6.54, 41.02], [-7.1, 7.81, 40.78], [-6.07, 8.4, 39.23], [-7.14, 6.02, 38.85], [-9.6, 6.39, 38.53], [-8.62, 6.94, 37.06], [-6.36, 8.23, 36.7], [-7.45, 5.84, 36.35], [-6.45, 6.41, 34.9], [-8.93, 6.77, 34.55], [-6.66, 8.05, 34.19], [-9.02, 4.94, 32.74], [-6.76, 6.23, 32.39], [-9.23, 6.58, 32.03], [-8.21, 7.16, 30.57], [-9.27, 4.73, 30.13], [-7.08, 6.0, 29.96], [-13.04, 7.97, 41.26], [-1.85, 1.96, 41.02], [0.39, 3.22, 40.78], [-12.17, 10.23, 39.23], [0.35, 1.44, 38.85], [-2.11, 1.81, 38.53], [-1.13, 2.36, 37.06], [-12.46, 10.07, 36.7], [0.04, 1.26, 36.35], [-12.55, 8.25, 34.9], [-1.44, 2.19, 34.53], [0.83, 3.48, 34.17], [0.43, 6.79, 32.7], [-12.87, 8.07, 32.41], [-1.72, 2.05, 31.99], [-0.69, 2.61, 30.47], [0.2, 6.7, 30.23], [-13.1, 7.9, 30.02], [-8.33, 8.89, 41.26], [-10.73, 9.28, 41.02], [-8.48, 10.55, 40.78], [-9.4, 4.74, 39.23], [-8.53, 8.77, 38.85], [-10.99, 9.14, 38.53], [-10.01, 9.69, 37.06], [-7.75, 10.98, 36.7], [-8.84, 8.59, 36.35], [-7.83, 9.16, 34.9], [-10.32, 9.52, 34.54], [-8.05, 10.81, 34.19], [-10.41, 7.69, 32.71], [-8.15, 8.97, 32.44], [-10.63, 9.34, 31.99], [-9.6, 9.89, 30.54], [-10.66, 7.53, 30.17], [-8.4, 8.78, 30.09], [-0.84, 4.31, 41.26], [-3.24, 4.7, 41.02], [-0.99, 5.97, 40.78], [0.03, 6.57, 39.23], [-1.04, 4.19, 38.85], [-3.5, 4.55, 38.53], [-2.52, 5.11, 37.06], [-0.25, 6.4, 36.7], [-1.35, 4.01, 36.35], [-0.34, 4.58, 34.9], [-2.82, 4.94, 34.53], [-0.56, 6.23, 34.18], [-2.91, 3.14, 32.69], [-0.64, 4.41, 32.38], [-3.1, 4.8, 31.99], [-2.1, 5.36, 30.52], [-3.16, 3.05, 30.12], [-0.87, 4.29, 29.96], [-2.22, 7.05, 41.26], [-4.63, 7.45, 41.02], [-4.32, 2.31, 40.78], [-3.29, 2.9, 39.23], [-2.42, 6.93, 38.85], [-4.89, 7.3, 38.53], [-3.91, 7.86, 37.06], [-3.58, 2.74, 36.7], [-2.74, 6.76, 36.35], [-1.73, 7.33, 34.9], [-4.2, 7.69, 34.55], [-3.88, 2.56, 34.18], [-4.29, 5.88, 32.7], [-2.02, 7.17, 32.39], [-4.5, 7.53, 32.01], [-3.48, 8.14, 30.59], [-4.59, 5.75, 30.15], [-2.36, 7.0, 29.94]], "relaxed_positions_A": [[-9.73, 7.77, 6.74], [-7.77, 9.01, 6.92], [-11.65, 5.84, 7.84], [-9.71, 8.64, 8.72], [-7.77, 9.84, 8.93], [-9.71, 6.87, 10.31], [-7.77, 8.17, 10.6], [-9.71, 11.12, 11.52], [-9.71, 7.62, 12.45], [-7.77, 8.82, 12.83], [-9.71, 5.83, 13.92], [-7.77, 7.03, 14.3], [-9.71, 9.94, 15.22], [-9.71, 6.44, 16.15], [-7.77, 7.64, 16.53], [-9.71, 4.65, 17.62], [-11.65, 5.85, 18.0], [-9.71, 8.77, 18.92], [-9.71, 5.27, 19.85], [-7.77, 6.47, 20.23], [-7.77, 9.89, 21.32], [-9.71, 11.09, 21.7], [-9.68, 7.67, 22.72], [-7.77, 10.54, 23.45], [-9.84, 11.83, 23.87], [-7.84, 8.9, 24.89], [-9.52, 10.16, 25.42], [-9.82, 7.64, 27.56], [-9.14, 4.34, 28.13], [-9.26, 11.62, 27.58], [-5.84, 7.77, 6.74], [-3.89, 9.01, 6.92], [-7.76, 5.84, 7.84], [-5.83, 8.64, 8.72], [-5.83, 3.43, 8.93], [-5.83, 6.87, 10.31], [-3.88, 8.17, 10.6], [-7.77, 4.71, 11.52], [-5.83, 7.62, 12.45], [-3.88, 8.82, 12.83], [-5.83, 5.83, 13.92], [-3.88, 7.03, 14.3], [-5.83, 9.94, 15.22], [-5.83, 6.44, 16.15], [-3.88, 7.64, 16.53], [-5.83, 4.65, 17.62], [-7.77, 5.85, 18.0], [-5.83, 8.77, 18.92], [-5.83, 5.27, 19.85], [-3.88, 6.47, 20.23], [-5.83, 3.48, 21.32], [-7.77, 4.68, 21.7], [-5.84, 7.59, 22.7], [-5.87, 4.19, 23.61], [-7.8, 5.32, 23.84], [-4.0, 9.14, 25.38], [-6.04, 10.06, 25.33], [-5.15, 7.58, 27.77], [-5.8, 4.31, 26.84], [-7.4, 5.74, 27.5], [-0.02, 1.36, 6.74], [-11.66, 9.01, 6.92], [0.01, 5.84, 7.84], [-0.0, 2.23, 8.72], [-11.66, 9.84, 8.93], [-0.0, 0.46, 10.31], [-11.65, 8.17, 10.6], [0.0, 4.71, 11.52], [0.0, 1.2, 12.45], [-11.65, 8.82, 12.83], [-11.65, 12.24, 13.92], [-11.65, 7.03, 14.3], [0.0, 3.53, 15.22], [0.0, 0.03, 16.15], [-11.65, 7.64, 16.53], [-11.65, 11.06, 17.62], [0.0, 5.85, 18.0], [0.0, 2.35, 18.92], [-11.65, 11.68, 19.85], [-11.65, 6.47, 20.23], [-11.65, 9.89, 21.32], [0.0, 4.68, 21.7], [-0.02, 1.16, 22.52], [-11.64, 10.66, 23.48], [0.1, 5.38, 23.81], [-11.65, 9.0, 25.79], [0.04, 3.65, 25.28], [-13.39, 6.72, 26.26], [-12.01, 10.06, 27.78], [-0.22, 4.89, 27.46], [-1.96, 7.77, 6.74], [-1.94, 2.59, 6.92], [-3.88, 5.84, 7.84], [-3.89, 2.23, 8.72], [-1.94, 3.43, 8.93], [-1.94, 6.87, 10.31], [-1.94, 1.75, 10.6], [-3.88, 4.71, 11.52], [-1.94, 7.62, 12.45], [-1.94, 2.41, 12.83], [-1.94, 5.83, 13.92], [0.0, 7.03, 14.3], [-3.88, 3.53, 15.22], [-1.94, 6.44, 16.15], [-1.94, 1.23, 16.53], [-1.94, 4.65, 17.62], [-3.88, 5.85, 18.0], [-3.88, 2.35, 18.92], [-1.94, 5.27, 19.85], [0.0, 6.47, 20.23], [-1.94, 3.48, 21.32], [-3.88, 4.68, 21.7], [-2.0, 7.55, 22.6], [-1.93, 4.17, 23.56], [-3.84, 5.4, 23.82], [-1.86, 2.53, 25.18], [-3.85, 3.5, 25.33], [-1.46, 7.58, 28.19], [-1.89, 3.51, 27.15], [-3.72, 5.0, 27.18], [-5.57, 3.38, 41.27], [-7.97, 3.78, 41.03], [-5.73, 5.05, 40.79], [-4.7, 5.65, 39.25], [-5.77, 3.26, 38.86], [-6.29, 10.05, 38.54], [-7.25, 4.19, 37.07], [-4.99, 5.48, 36.72], [-6.08, 3.09, 36.36], [-5.07, 3.66, 34.91], [-7.55, 4.02, 34.57], [-5.28, 5.32, 34.2], [-5.67, 8.62, 32.72], [-5.35, 3.51, 32.44], [-7.82, 3.85, 32.03], [-6.79, 4.41, 30.59], [-5.92, 8.49, 30.16], [-5.6, 3.35, 30.05], [-9.73, 11.63, 41.27], [1.46, 5.61, 41.03], [-11.83, 6.88, 40.79], [-10.8, 7.48, 39.25], [-9.93, 11.51, 38.86], [1.2, 5.46, 38.54], [-11.41, 12.44, 37.07], [-11.09, 7.31, 36.72], [-10.24, 11.33, 36.36], [-11.18, 5.49, 34.91], [-11.71, 12.26, 34.55], [-11.38, 7.14, 34.2], [-11.78, 10.45, 32.71], [-9.52, 11.73, 32.4], [1.63, 5.68, 32.0], [-12.91, 6.27, 30.53], [-12.03, 10.22, 29.94], [-9.76, 11.56, 29.99], [-6.96, 6.13, 41.27], [-9.36, 6.53, 41.03], [-7.11, 7.8, 40.79], [-6.09, 8.39, 39.25], [-7.16, 6.01, 38.86], [-9.62, 6.38, 38.54], [-8.64, 6.94, 37.07], [-6.37, 8.23, 36.72], [-7.47, 5.83, 36.36], [-6.46, 6.41, 34.91], [-8.93, 6.76, 34.56], [-6.66, 8.05, 34.2], [-9.01, 4.94, 32.73], [-6.75, 6.23, 32.37], [-9.22, 6.59, 32.02], [-8.18, 7.18, 30.58], [-9.26, 4.74, 30.13], [-7.09, 6.0, 29.93], [-13.06, 7.96, 41.27], [-1.87, 1.95, 41.03], [0.38, 3.22, 40.79], [-12.19, 10.23, 39.25], [0.34, 1.43, 38.86], [-2.13, 1.8, 38.54], [-1.15, 2.36, 37.07], [-12.48, 10.06, 36.72], [0.02, 1.25, 36.36], [-12.57, 8.24, 34.91], [-1.44, 2.19, 34.55], [0.83, 3.48, 34.19], [0.44, 6.79, 32.7], [-12.85, 8.08, 32.42], [-1.7, 2.06, 31.98], [-0.64, 2.64, 30.51], [0.21, 6.69, 30.23], [-13.07, 7.91, 30.01], [-8.34, 8.88, 41.27], [-10.75, 9.28, 41.03], [-8.5, 10.55, 40.79], [-9.41, 4.73, 39.25], [-8.54, 8.76, 38.86], [-11.01, 9.13, 38.54], [-10.03, 9.69, 37.07], [-7.76, 10.98, 36.72], [-8.86, 8.58, 36.36], [-7.85, 9.16, 34.91], [-10.33, 9.52, 34.55], [-8.05, 10.81, 34.21], [-10.4, 7.7, 32.72], [-8.14, 8.98, 32.46], [-10.62, 9.35, 31.99], [-9.56, 9.91, 30.58], [-10.63, 7.54, 30.18], [-8.39, 8.79, 30.09], [-0.85, 4.3, 41.27], [-3.26, 4.7, 41.03], [-1.01, 5.97, 40.79], [0.02, 6.56, 39.25], [-1.05, 4.18, 38.86], [-3.51, 4.55, 38.54], [-2.53, 5.11, 37.07], [-0.27, 6.4, 36.72], [-1.37, 4.0, 36.36], [-0.36, 4.58, 34.91], [-2.83, 4.94, 34.54], [-0.56, 6.23, 34.19], [-2.89, 3.14, 32.69], [-0.62, 4.42, 32.38], [-3.08, 4.8, 31.99], [-2.08, 5.36, 30.53], [-3.15, 3.04, 30.12], [-0.85, 4.31, 29.96], [-2.24, 7.05, 41.27], [-4.64, 7.45, 41.03], [-4.34, 2.3, 40.79], [-3.31, 2.9, 39.25], [-2.44, 6.93, 38.86], [-4.9, 7.3, 38.54], [-3.92, 7.85, 37.07], [-3.6, 2.73, 36.72], [-2.75, 6.75, 36.36], [-1.74, 7.32, 34.91], [-4.21, 7.68, 34.55], [-3.88, 2.56, 34.19], [-4.28, 5.88, 32.7], [-2.01, 7.18, 32.38], [-4.49, 7.54, 32.0], [-3.45, 8.15, 30.59], [-4.56, 5.75, 30.14], [-2.36, 6.98, 29.93]], "largest_force_eV_per_A": 0.049}, "notes_on_the_results": {"warnings": ["The Fermi level has reached r²SCAN's own conduction band, whose carriers hold it back, so the barriers are less sure. The edges are read just behind the relaxed atoms.", "The joined cell has rearranged, moving an atom of Se in Bi₂O₂Se by 2.2 Å, and another search could end elsewhere.", "The comparison with measurements had no search of the whole zone, and took every spin–orbit shift from r²SCAN, so it doesn't test how the edges of Bi₂O₂Se are found here."], "why_null": "Values of electron_barrier_eV, hole_barrier_eV and interface_dipole_eV that aren't known to be sound are left out."}, "run_times": ["structure search with the learned potential PET-MAD and D3 (246 atoms): 788 s on 16 vCPUs (AMD EPYC).", "r²SCAN+rVV10 potentials and edges of a bulk crystal in our DFT code (5 atoms): 5 s on 16 vCPUs (AMD EPYC).", "HSE06 band edges of a bulk crystal in our DFT code (5 atoms): 6 s on 16 vCPUs (AMD EPYC).", "r²SCAN+rVV10 relaxation of a slab in our DFT code, 3 runs (120 to 246 atoms): 340 to 1,666 s each on 16 vCPUs (Intel Xeon).", "r²SCAN+rVV10 single point of a slab in our DFT code (246 atoms): 317 s on 60 vCPUs (AMD EPYC).", "r²SCAN+rVV10 single point of a slab in our DFT code, 2 runs (120 to 126 atoms): 151 to 459 s each on 16 vCPUs (Intel Xeon).", "HSE06 band edges of Bi₂O₂Se, at listed points and over the zone, in our DFT code (5 atoms): 14 s on 16 vCPUs (AMD EPYC).", "HSE06 band edges of Bi₂O₂Se over the zone, without and with spin–orbit coupling, each started from r²SCAN, in our DFT code (5 atoms): 34 s on 16 vCPUs (Intel Xeon)."]}